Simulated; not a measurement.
{"formula": "Y3NS3", "space_group": "P2_1/c", "property": "band gap", "method": {"name": "HSE06, without phonons or spin–orbit coupling, but for the values that name the coupling", "program": "dft", "known_error": "In our tests on 150 semiconductors to which it gave 1 to 4 eV, HSE06 missed the measured gap by 0.3 eV on average, and was up to about 1 eV too narrow in ionic ones."}, "notes": ["HSE06's band edges were sought on its k-mesh, at points where the ground state's bands lie at or near their edges, and where its own levels pointed to a narrower gap. So a place that symmetry doesn't fix is usually taken from those bands, and is only rough.", "Coordinates of k are in the reciprocal axes of the conventional cell."], "caution": "The crystal's structure or ground state is in some doubt; see the notes after the results.", "structure": {"cell": {"a": 7.379, "b": 11.22, "c": 7.841, "beta": 106.14}, "sites": [["Y", "4e", 0.1247, 0.0404, 0.3558], ["Y", "4e", 0.2673, 0.7205, 0.1403], ["Y", "4e", 0.3295, 0.0971, 0.8164], ["N", "4e", 0.1773, 0.5354, 0.128], ["S", "4e", 0.0022, 0.7267, 0.8048], ["S", "4e", 0.296, 0.5278, 0.5964], ["S", "4e", 0.4536, 0.1996, 0.5359]], "relaxed_in": "r²SCAN", "starting_structure": "a guess, made by putting other elements into another crystal's structure, and relaxing or resizing it with learned potentials"}, "values": {"band_gap_eV": 3.2, "gap_type": "indirect", "valence_top_at": "Γ", "conduction_bottom_at": "near k = (0.35, 0, 0.04)", "least_direct_gap_eV": 3.26, "least_direct_gap_at": "Γ", "band_gap_with_spin_orbit_eV": 3.19}, "ground_state": {"method": "r²SCAN", "program": "dft", "energy_above_hull_meV_per_atom": 42, "band_gap_eV": 2.61, "magnetic_order": "none"}, "notes_on_the_results": {"notes": ["The gap with spin–orbit coupling is HSE06's, less the 0.01 eV that the coupling takes from the gap in r²SCAN on this structure.", "The remaining notes are on the crystal's structure and ground state.", "Another structure of this formula, one built by analogy with a form of Dy₃NS₃, in space group Pnma, lies 34 meV per atom below the crystal."]}, "run_times": {"this_property": ["HSE06 single point with band energies (28 atoms, 20 k-points, bands at 8 k-points): 38 s on 32 vCPUs (AMD EPYC).", "r²SCAN+SOC single point with band energies (28 atoms, 20 k-points, with a search for the band edges over many further k-points): 50 s on 16 vCPUs (AMD EPYC).", "Together these used 34 vCPU-minutes.", "Of these, the runs added for a study of the band edges with spin–orbit coupling (methods run: r²SCAN+SOC) used 13 vCPU-minutes.", "A calculation may also rest on runs that weren't added for it."]}}